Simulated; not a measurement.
{"material": "P6₃mc MgTe(11-20) on P4/nmm CaHBr(001)", "family": "junctions of semiconductors and insulators", "design": {"substrate": "CaHBr", "film": "MgTe", "fit": 1}, "method": "One abrupt interface between two stoichiometric slabs in vacuum, at 0 K, with the film strained to the substrate. Indices are on the axes of each space group's standard setting. Each crystal was relaxed beforehand in r²SCAN+rVV10 in VASP. The learned potential PET-MAD ranked its faces and endings, and with D3 chose the arrangement, and but for magnetic metals and some other magnets set the film's thinning and inner displacements and each slab's far face, which DFT holds as they are. r²SCAN+rVV10 in our DFT code (PAW, 480 eV, dipole correction) relaxed up to 6 Å on each side of the interface, and the same atoms of each slab alone, for up to three pairs of endings. The values are those of the pair with the highest work of separation less the cost of its two cuts, which is the potential's less what the bare slabs gain in DFT. Band edges are those of the unstrained bulk crystals in HSE06, plus any spin–orbit shift from r²SCAN in VASP, lined up by the atoms' potentials in each slab's middle, and followed to the interface along any field there.", "check_against_measurements": {"summary": "The valence offsets were compared with published measurements on 103 pairs, whatever face was measured, and the conduction offsets on 40, many of them derived from measured gaps. They were 0.91 and 0.93 eV off (root mean square). Half of the valence offsets were within 0.38 eV, but 19 missed by over 1 eV, and the worst by 3.9 eV. Sorted afterwards, those with a face that is said to be made neutral by a partly filled plane, or with a warning of a field, did no better than predicting no change, and those with a gap of over 6 eV were about 1.2 eV off. The work and the dipole are unchecked. About a fifth of the library was added after this comparison: most of its magnets, ordered alloys and semimetals, every crystal of over 24 atoms, and those with Pr, Nd or a noble gas.", "properties": {"valence offset": {"bar": "missed, with a mean error in a change of 0.92 eV, against a bar of 0.35 and 1.76 for predicting no change", "least_change_taken_as_resolved": "0.95 eV"}, "conduction offset": {"bar": "missed, with a mean error in a change of 0.70 eV, against a bar of 0.35 and 1.42 for predicting no change", "least_change_taken_as_resolved": "0.95 eV"}}}, "warnings": ["Nothing tests how far the two crystals would react in time, or whether this interface could be grown. Other faces, endings or oxygen contents can give very different values."], "substrate": {"formula": "CaHBr", "space_group": "P4/nmm", "lattice_lengths_A": [3.84, 3.84, 7.88], "face": "(001)", "cells_in_the_ending": 1, "outer_planes_before_relaxing": "Br, Ca at 1.3 Å, H₂ at 2.6 Å", "on_the_relaxed_bare_face": "each element's outermost atom lies at a depth of 0.0 Å for Br, 1.4 Å for Ca and 2.6 Å for H", "hse06_gap_eV": 5.15, "r2scan_rvv10_gap_without_spin_orbit_coupling_eV": 4.43, "spin_orbit_coupling_included": true, "bare_ionisation_energy_eV": 7.41, "bare_electron_affinity_eV": 2.26}, "film": {"formula": "MgTe", "space_group": "P6_3mc", "lattice_lengths_A": [4.554, 4.554, 7.436], "face": "(11-20)", "cells_in_the_ending": 1, "outer_planes_before_relaxing": "Mg₂Te₂, Mg₂Te₂ at 2.3 Å", "on_the_relaxed_bare_face": "each element's outermost atom lies at a depth of 0.0 Å for Te and 0.7 Å for Mg", "note": "The lattice lengths are the unstrained crystal's, and the bare levels the strained film's.", "hse06_gap_eV": 3.11, "r2scan_rvv10_gap_without_spin_orbit_coupling_eV": 3.15, "spin_orbit_coupling_included": true, "bare_ionisation_energy_eV": 6.2, "bare_electron_affinity_eV": 3.09}, "fit": "1 cell of MgTe(11-20) on 4 of CaHBr(001), with [1-100] along [100], in 59.0 Å² and 104 atoms; the film is strained by +3.3% and −2.6% in the plane and +0.0% along its normal", "values": {"valence_offset_eV": 1.28, "conduction_offset_eV": -0.76, "work_of_separation_J_per_m2": 0.17, "shortest_distance_across_A": 3.9, "interface_dipole_eV": 0.07, "alignment": "straddling (type I), with the lower conduction edge in MgTe and the higher valence edge in MgTe"}, "standard_errors": {}, "definitions": {"valence_offset_eV": "The film's valence edge less the substrate's.", "conduction_offset_eV": "The film's conduction edge less the substrate's.", "work_of_separation_J_per_m2": "The energy to part the interface into two relaxed slabs, with the film still strained.", "shortest_distance_across_A": "The shortest distance between an atom of the substrate and one of the film.", "interface_dipole_eV": "How far joining raises the film's levels against the substrate's, from where a common vacuum level puts them."}, "search": ["the learned potential PET-MAD, with D3's dispersion, relaxed 32 placings, and has a work of separation of 0.17 J/m² for this one", "CaHBr ends, before relaxing and in one cell of its face, in Br, Ca at 1.3 Å, H₂ at 2.6 Å", "MgTe ends, before relaxing and in one cell of its face, in Mg₂Te₂, Mg₂Te₂ at 2.3 Å"], "other_endings": [], "bonding": "shortest distance across 3.90 Å (Mg–Br, the film's atom first); contacts within 1.17 times their covalent radii and 0.7 Å of both atoms' shortest: none", "structure": {"cell_A": [[7.681, 0.0, 0.0], [0.0, 7.681, 0.0], [0.0, 0.0, 53.76]], "symbols": "Br Ca H H Ca Br Br Ca H H Ca Br Br Ca H H Ca Br Br Ca H H Ca Br Br Ca H H Ca Br Br Ca H H Ca Br Br Ca H H Ca Br Br Ca H H Ca Br Br Ca H H Ca Br Br Ca H H Ca Br Br Ca H H Ca Br Br Ca H H Ca Br Mg Mg Te Te Mg Mg Te Te Mg Mg Te Te Mg Mg Te Te Mg Mg Te Te Mg Mg Te Te Mg Mg Te Te Mg Mg Te Te", "substrate_atoms": 72, "positions_from_the_learned_potential_A": [[1.92, 0.0, 6.72], [7.68, 1.92, 8.07], [7.68, 0.0, 9.36], [1.91, 1.92, 9.36], [1.91, 0.0, 10.65], [0.0, 1.92, 11.95], [1.92, 0.0, 14.63], [0.0, 1.92, 15.94], [0.0, 0.0, 17.23], [1.92, 1.92, 17.23], [1.92, 0.0, 18.52], [0.0, 1.92, 19.83], [1.92, 0.0, 22.51], [7.68, 1.92, 23.83], [0.0, 7.68, 25.1], [1.93, 1.92, 25.11], [1.93, 7.68, 26.42], [7.67, 1.91, 27.67], [1.92, 3.84, 6.72], [7.68, 5.76, 8.07], [7.68, 3.84, 9.36], [1.91, 5.76, 9.36], [1.91, 3.84, 10.65], [0.0, 5.76, 11.95], [1.92, 3.84, 14.63], [0.0, 5.76, 15.94], [0.0, 3.84, 17.23], [1.92, 5.76, 17.23], [1.92, 3.84, 18.52], [0.0, 5.76, 19.83], [1.92, 3.84, 22.51], [0.0, 5.76, 23.83], [7.68, 3.84, 25.1], [1.93, 5.76, 25.1], [1.93, 3.84, 26.38], [0.01, 5.75, 27.67], [5.76, 0.0, 6.72], [3.84, 1.92, 8.07], [3.84, 0.0, 9.36], [5.75, 1.92, 9.36], [5.75, 0.0, 10.65], [3.84, 1.92, 11.95], [5.76, 0.0, 14.63], [3.84, 1.92, 15.94], [3.84, 0.0, 17.23], [5.76, 1.92, 17.23], [5.76, 0.0, 18.52], [3.84, 1.92, 19.83], [5.76, 0.0, 22.51], [3.84, 1.92, 23.81], [3.84, 7.68, 25.11], [5.75, 1.92, 25.1], [5.75, 7.68, 26.38], [3.85, 1.91, 27.74], [5.76, 3.84, 6.72], [3.84, 5.76, 8.07], [3.84, 3.84, 9.36], [5.75, 5.76, 9.36], [5.75, 3.84, 10.65], [3.84, 5.76, 11.95], [5.76, 3.84, 14.63], [3.84, 5.76, 15.94], [3.84, 3.84, 17.23], [5.76, 5.76, 17.23], [5.76, 3.84, 18.52], [3.84, 5.76, 19.83], [5.76, 3.84, 22.51], [3.84, 5.76, 23.81], [3.84, 3.84, 25.1], [5.75, 5.76, 25.1], [5.75, 3.84, 26.42], [3.84, 5.75, 27.74], [4.71, 5.13, 46.33], [3.04, 1.28, 46.33], [5.31, 0.0, 47.04], [2.44, 3.84, 47.04], [1.33, 4.72, 44.67], [6.42, 0.88, 44.67], [1.36, 7.58, 44.6], [6.39, 3.74, 44.6], [5.16, 4.77, 42.32], [2.59, 0.92, 42.32], [5.18, 7.59, 42.32], [2.57, 3.75, 42.32], [1.32, 4.77, 40.04], [6.43, 0.92, 40.04], [1.34, 7.59, 40.04], [6.41, 3.75, 40.04], [5.16, 4.77, 37.77], [2.59, 0.92, 37.77], [5.18, 7.59, 37.77], [2.57, 3.75, 37.77], [1.3, 4.78, 35.52], [6.45, 0.94, 35.52], [1.36, 7.6, 35.47], [6.39, 3.76, 35.48], [5.13, 4.76, 33.15], [2.62, 0.92, 33.15], [5.23, 7.61, 33.21], [2.52, 3.77, 33.21], [0.85, 5.12, 31.44], [6.89, 1.28, 31.44], [1.52, 7.68, 30.79], [6.23, 3.84, 30.8]], "relaxed_positions_A": [[1.92, 0.0, 6.72], [7.68, 1.92, 8.07], [7.68, 0.0, 9.36], [1.91, 1.92, 9.36], [1.91, 0.0, 10.65], [0.0, 1.92, 11.95], [1.92, 0.0, 14.63], [0.0, 1.92, 15.94], [0.0, 0.0, 17.23], [1.92, 1.92, 17.23], [1.92, 0.0, 18.52], [0.0, 1.92, 19.83], [1.92, 0.0, 22.51], [7.68, 1.92, 23.82], [0.0, 7.68, 25.1], [1.93, 1.92, 25.1], [1.93, 7.68, 26.4], [7.67, 1.92, 27.68], [1.92, 3.84, 6.72], [7.68, 5.76, 8.07], [7.68, 3.84, 9.36], [1.91, 5.76, 9.36], [1.91, 3.84, 10.65], [0.0, 5.76, 11.95], [1.92, 3.84, 14.63], [0.0, 5.76, 15.94], [0.0, 3.84, 17.23], [1.92, 5.76, 17.23], [1.92, 3.84, 18.52], [0.0, 5.76, 19.83], [1.92, 3.84, 22.51], [0.0, 5.76, 23.82], [7.68, 3.84, 25.1], [1.93, 5.76, 25.1], [1.93, 3.84, 26.36], [0.01, 5.76, 27.67], [5.76, 0.0, 6.72], [3.84, 1.92, 8.07], [3.84, 0.0, 9.36], [5.75, 1.92, 9.36], [5.75, 0.0, 10.65], [3.84, 1.92, 11.95], [5.76, 0.0, 14.63], [3.84, 1.92, 15.94], [3.84, 0.0, 17.23], [5.76, 1.92, 17.23], [5.76, 0.0, 18.52], [3.84, 1.92, 19.83], [5.76, 0.0, 22.51], [3.84, 1.92, 23.8], [3.84, 7.68, 25.1], [5.75, 1.92, 25.1], [5.75, 7.68, 26.36], [3.85, 1.92, 27.74], [5.76, 3.84, 6.72], [3.84, 5.76, 8.07], [3.84, 3.84, 9.36], [5.75, 5.76, 9.36], [5.75, 3.84, 10.65], [3.84, 5.76, 11.95], [5.76, 3.84, 14.63], [3.84, 5.76, 15.94], [3.84, 3.84, 17.23], [5.76, 5.76, 17.23], [5.76, 3.84, 18.52], [3.84, 5.76, 19.83], [5.76, 3.84, 22.51], [3.84, 5.76, 23.8], [3.84, 3.84, 25.1], [5.75, 5.76, 25.1], [5.75, 3.84, 26.4], [3.84, 5.76, 27.74], [4.71, 5.12, 46.35], [3.04, 1.28, 46.35], [5.31, -0.0, 47.06], [2.44, 3.84, 47.06], [1.33, 4.72, 44.69], [6.42, 0.88, 44.69], [1.36, 7.58, 44.62], [6.39, 3.74, 44.62], [5.16, 4.76, 42.34], [2.59, 0.92, 42.34], [5.18, 7.59, 42.34], [2.57, 3.75, 42.34], [1.32, 4.76, 40.06], [6.43, 0.92, 40.06], [1.34, 7.59, 40.06], [6.41, 3.75, 40.06], [5.16, 4.76, 37.79], [2.59, 0.92, 37.79], [5.18, 7.59, 37.79], [2.57, 3.75, 37.79], [1.3, 4.77, 35.53], [6.45, 0.93, 35.53], [1.37, 7.6, 35.48], [6.38, 3.76, 35.49], [5.13, 4.76, 33.17], [2.62, 0.92, 33.16], [5.23, 7.61, 33.22], [2.51, 3.77, 33.22], [0.87, 5.13, 31.44], [6.88, 1.29, 31.44], [1.51, 7.7, 30.81], [6.23, 3.86, 30.82]], "largest_force_eV_per_A": 0.016}, "run_times": ["structure search with the learned potential PET-MAD and D3 (104 atoms): 202 s on 16 vCPUs (AMD EPYC).", "r²SCAN+rVV10 potentials and edges of a bulk crystal in our DFT code, 2 runs (4 to 6 atoms): 5 to 13 s each on 16 vCPUs (AMD EPYC).", "HSE06 band edges of a bulk crystal in our DFT code, 2 runs (4 to 6 atoms): 5 to 11 s each on 16 vCPUs (AMD EPYC).", "r²SCAN+rVV10 relaxation of a slab in our DFT code, 3 runs (32 to 104 atoms): 16 to 111 s each on 16 vCPUs (Intel Xeon).", "r²SCAN+rVV10 single point of a slab in our DFT code, 3 runs (32 to 104 atoms): 41 to 158 s each on 16 vCPUs (Intel Xeon)."]}